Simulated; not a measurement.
{"material": "amorphous Si₄₇Mg₃₁Y₂₂ oxide", "family": "silicate, aluminate and oxynitride glasses", "design": {"Al": 0, "Mg": 31, "Sr": 0, "La": 0, "Y": 22, "Sc": 0, "Ta": 0, "Ti": 0, "nitrogen": 0}, "nominal_atomic_percent": {"Si": 18.22, "Mg": 12.02, "Y": 8.53, "O": 61.24}, "method": "One small cell of this glass, which a learned potential quenched from the melt. r²SCAN in the DFT code relaxed the atoms without spin, in a cell whose volume the potential had set, and HSE06 was run on the result. A gap lies between a cell's highest filled and lowest empty levels at Γ, so tail and defect states count. The formation energy is from the elements' crystals and O₂ and N₂ molecules, with no correction. The quench is many orders of magnitude faster than any real melt's, and the glass has no hydrogen or pores, so a deposited film may be denser or lighter. This composition may crystallise or unmix when it is really melted.", "check_against_measurements": "None of these values has been checked against measurements.", "atoms_in_the_cell": {"Mg": 9, "O": 49, "Si": 14, "Y": 8}, "shows_crystalline_order": false, "formation_energy_ev_per_atom": -3.185, "r2scan_gap_ev": 4.704, "hse06_gap_ev": 5.81, "relaxation": {"converged": true, "steps": 7, "energy_change_ev": -0.079, "largest_force_left_ev_per_angstrom": 0.022}, "structure_from_the_learned_potential": {"cubic_cell_side_angstrom": 10.138, "positions_angstrom": {"Mg": [[3.924, 5.807, 3.915], [6.653, 4.121, 4.001], [1.352, 2.84, 9.695], [0.981, 4.746, 7.052], [9.844, 10.047, 10.014], [7.8, 1.755, 1.763], [2.051, 2.716, 4.318], [0.566, 5.019, 3.359], [6.157, 2.341, 6.211]], "O": [[2.764, 1.213, 5.589], [1.87, 1.909, 7.961], [4.224, 7.195, 2.396], [7.845, 7.026, 5.096], [9.29, 5.625, 6.802], [5.544, 2.476, 4.312], [0.271, 4.3, 8.834], [3.815, 0.675, 9.798], [7.059, 2.573, 8.128], [1.243, 1.098, 0.575], [0.055, 5.053, 1.519], [2.515, 6.561, 0.369], [4.914, 0.032, 3.278], [1.409, 9.348, 9.098], [3.45, 2.261, 2.802], [9.338, 8.615, 3.207], [9.467, 8.449, 6.347], [7.879, 3.32, 5.452], [4.843, 4.506, 2.283], [2.9, 8.825, 6.948], [8.196, 5.668, 0.025], [8.165, 1.429, 3.658], [4.016, 6.436, 7.743], [9.005, 0.558, 8.399], [6.927, 0.535, 6.657], [5.692, 4.925, 9.289], [3.111, 6.935, 5.299], [5.546, 7.505, 9.687], [4.452, 2.515, 7.313], [2.986, 9.096, 1.152], [3.088, 3.488, 0.476], [8.38, 0.026, 1.244], [9.581, 8.079, 0.597], [0.211, 6.668, 4.592], [5.781, 1.758, 1.617], [7.064, 8.035, 1.873], [2.326, 3.709, 6.074], [1.48, 6.586, 7.524], [8.483, 3.112, 0.564], [5.677, 5.624, 4.837], [7.645, 4.819, 2.448], [1.568, 7.4, 2.631], [6.413, 0.495, 9.339], [5.755, 8.33, 5.443], [1.434, 9.185, 4.59], [0.112, 3.228, 4.14], [6.534, 6.415, 7.299], [2.448, 4.512, 3.137], [9.591, 1.114, 5.672]], "Si": [[4.979, 1.629, 3.061], [9.01, 2.337, 4.755], [3.417, 3.764, 2.025], [8.682, 4.59, 1.193], [2.846, 7.512, 1.591], [0.666, 8.073, 3.772], [5.4, 6.361, 8.531], [6.316, 6.837, 5.689], [9.283, 6.916, 5.868], [2.92, 2.348, 6.795], [8.559, 8.629, 1.714], [7.457, 0.942, 8.171], [2.36, 0.037, 0.002], [2.844, 7.194, 6.902]], "Y": [[7.912, 9.624, 5.052], [5.036, 2.515, 9.484], [6.081, 6.093, 1.274], [8.165, 4.426, 8.336], [0.924, 10.08, 6.92], [5.447, 9.496, 0.798], [0.554, 6.412, 9.728], [3.702, 9.201, 4.912]]}}, "structure_relaxed_by_dft": {"cubic_cell_side_angstrom": 10.138, "positions_angstrom": {"Mg": [[3.915, 5.796, 3.935], [6.634, 4.121, 3.984], [1.359, 2.842, 9.725], [1.019, 4.767, 7.063], [9.84, 10.052, 10.014], [7.815, 1.755, 1.754], [2.031, 2.682, 4.31], [0.574, 5.032, 3.345], [6.161, 2.354, 6.205]], "O": [[2.76, 1.21, 5.605], [1.889, 1.915, 7.981], [4.2, 7.201, 2.429], [7.839, 7.023, 5.114], [9.323, 5.615, 6.786], [5.561, 2.451, 4.302], [0.291, 4.307, 8.834], [3.804, 0.682, 9.813], [7.07, 2.585, 8.115], [1.24, 1.099, 0.584], [0.056, 5.045, 1.51], [2.541, 6.529, 0.387], [4.899, 0.025, 3.232], [1.401, 9.35, 9.102], [3.454, 2.255, 2.803], [9.327, 8.63, 3.198], [9.48, 8.451, 6.345], [7.87, 3.327, 5.447], [4.846, 4.512, 2.33], [2.906, 8.828, 6.937], [8.186, 5.667, 0.027], [8.162, 1.441, 3.658], [4.031, 6.443, 7.722], [8.993, 0.559, 8.403], [6.926, 0.541, 6.656], [5.672, 4.922, 9.315], [3.094, 6.928, 5.301], [5.534, 7.49, 9.695], [4.447, 2.537, 7.307], [2.972, 9.077, 1.134], [3.115, 3.488, 0.486], [8.332, 0.014, 1.214], [9.592, 8.083, 0.599], [0.21, 6.674, 4.586], [5.797, 1.782, 1.61], [7.062, 8.013, 1.87], [2.319, 3.696, 6.063], [1.499, 6.601, 7.546], [8.495, 3.12, 0.548], [5.664, 5.605, 4.866], [7.646, 4.791, 2.436], [1.545, 7.383, 2.607], [6.4, 0.518, 9.325], [5.72, 8.3, 5.466], [1.431, 9.199, 4.551], [0.098, 3.243, 4.141], [6.549, 6.39, 7.319], [2.446, 4.503, 3.14], [9.591, 1.138, 5.684]], "Si": [[4.986, 1.622, 3.043], [9.002, 2.346, 4.753], [3.429, 3.762, 2.039], [8.683, 4.593, 1.185], [2.841, 7.505, 1.594], [0.655, 8.08, 3.755], [5.395, 6.347, 8.539], [6.312, 6.824, 5.706], [9.287, 6.915, 5.866], [2.914, 2.353, 6.798], [8.547, 8.63, 1.697], [7.454, 0.947, 8.164], [2.348, 0.043, 0.007], [2.851, 7.205, 6.901]], "Y": [[7.944, 9.655, 5.063], [5.039, 2.519, 9.471], [6.078, 6.083, 1.273], [8.195, 4.426, 8.347], [0.946, 10.097, 6.94], [5.433, 9.511, 0.777], [0.583, 6.429, 9.736], [3.697, 9.175, 4.896]]}}, "run_times": ["a learned potential's quench at 7 K/ps in LAMMPS, 4 melts to a run, 4 runs (400 atoms): 3,030 to 3,081 s each on 4 vCPUs (AMD EPYC).", "a learned potential's quench of 6 small cells in LAMMPS (80 atoms): 273 s on 4 vCPUs (AMD EPYC).", "r²SCAN relaxation, 6 runs (80 atoms): 16 to 39 s each on 16 vCPUs (AMD EPYC, Intel Xeon).", "r²SCAN single point, 6 runs (80 atoms): 5 to 9 s each on 16 vCPUs (AMD EPYC).", "HSE06 single point, 6 runs (80 atoms): 11 to 26 s each on 16 vCPUs (AMD EPYC, Intel Xeon)."]}